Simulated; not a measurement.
{"formula": "Ra3CdSi2O8", "space_group": "P-3m1", "property": "Bader charges", "method": {"name": "r²SCAN, with Bader's analysis of the density", "program": "our DFT code", "known_error": "In our tests on over 100 crystals, our DFT code's and VASP's mean charges of an element differed by 0.01 e in the median, and by about 0.3 e at most, in perchlorates, where our DFT code's match a calculation with all the electrons."}, "notes": ["Sites are numbered by element in the order of the structure's list, and are given only where an element's atoms differ by 0.05 e or more.", "A Bader charge is not an oxidation state: in a salt it's usually smaller, and in an alloy it also counts how the atoms share the space.", "Our own script averages the atoms' charges, and gives any maximum of the density on a bond between two like atoms of a non-metal or metalloid to those atoms.", "The values leave out spin–orbit coupling.", "The remaining notes are on the crystal's structure and ground state.", "Nearly all the compounds of Ra from which the hull is built are copies of like elements' compounds, so a missing competing phase is likelier than usual.", "The gap in r²SCAN is typically 20 to 30% too narrow, by our tests."], "structure": {"cell": {"a": 5.828, "c": 7.553}, "sites": [["Ra", "1a", 0, 0, 0], ["Ra", "2d", "1/3", "2/3", 0.3249], ["Cd", "1b", 0, 0, 0.5], ["Si", "2d", "1/3", "2/3", 0.7696], ["O", "2d", "1/3", "2/3", 0.9818], ["O", "6i", 0.1809, 0.8191, 0.6893]], "relaxed_in": "r²SCAN", "starting_structure": "a guess, made by putting other elements into another crystal's structure, with its cell estimated from like compounds, by learned potentials and a fit to DFT's volumes"}, "values": {"mean_charges_e": {"Ra": 1.65, "Cd": 1.38, "Si": 3.28, "O": -1.61}, "charges_of_unlike_sites_e": {"Ra1": 1.68, "Ra2": 1.63}, "mean_basin_volumes_Å3": {"Ra": 26.4, "Cd": 13.7, "Si": 2.8, "O": 15.5}}, "ground_state": {"method": "r²SCAN", "program": "our DFT code", "energy_above_hull_meV_per_atom": 1, "magnetic_order": "none"}, "run_times": {"this_property": ["Our DFT code, r²SCAN single point with Bader charges (14 atoms, 240 k-points): 14 s on 4 vCPUs (AMD EPYC)."]}}